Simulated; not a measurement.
{"material": "P6₃/mmc MoTe₂(0001) on I-42d CuAlS₂(101)", "family": "junctions of semiconductors and insulators", "design": {"substrate": "CuAlS2", "film": "MoTe2", "fit": 1}, "method": "One abrupt interface between two stoichiometric slabs in vacuum, at 0 K, with the film strained to the substrate. Indices are on the axes of each space group's standard setting. Each crystal was relaxed beforehand in r²SCAN+rVV10 in VASP. The learned potential PET-MAD ranked its faces and endings, and with D3 chose the arrangement, and but for magnetic metals and some other magnets set the film's thinning and inner displacements and each slab's far face, which DFT holds as they are. r²SCAN+rVV10 in our DFT code (PAW, 480 eV, dipole correction) relaxed up to 6 Å on each side of the interface, and the same atoms of each slab alone, for up to three pairs of endings. The values are those of the pair with the highest work of separation less the cost of its two cuts, which is the potential's less what the bare slabs gain in DFT. Band edges are those of the unstrained bulk crystals in HSE06, plus any spin–orbit shift from r²SCAN in VASP, lined up by the atoms' potentials in each slab's middle, and followed to the interface along any field there.", "check_against_measurements": {"summary": "The valence offsets were compared with published measurements on 103 pairs, whatever face was measured, and the conduction offsets on 40, many of them derived from measured gaps. They were 0.91 and 0.93 eV off (root mean square). Half of the valence offsets were within 0.38 eV, but 19 missed by over 1 eV, and the worst by 3.9 eV. Sorted afterwards, those with a face that is said to be made neutral by a partly filled plane, or with a warning of a field, did no better than predicting no change, and those with a gap of over 6 eV were about 1.2 eV off. The work and the dipole are unchecked. About a fifth of the library was added after this comparison: most of its magnets, ordered alloys and semimetals, every crystal of over 24 atoms, and those with Pr, Nd or a noble gas.", "properties": {"valence offset": {"bar": "missed, with a mean error in a change of 0.92 eV, against a bar of 0.35 and 1.76 for predicting no change", "least_change_taken_as_resolved": "0.95 eV"}, "conduction offset": {"bar": "missed, with a mean error in a change of 0.70 eV, against a bar of 0.35 and 1.42 for predicting no change", "least_change_taken_as_resolved": "0.95 eV"}}}, "known_limit": "Our DFT code often warns that a k-mesh, which is shifted off Γ, lacks the crystal's symmetry. For 107 bulk crystals with that warning, the HSE06 gaps were within 0.1 eV of VASP's. Its effect on the slabs is untested.", "warnings": ["Nothing tests how far the two crystals would react in time, or whether this interface could be grown. Other faces, endings or oxygen contents can give very different values."], "substrate": {"formula": "CuAlS2", "space_group": "I-42d", "lattice_lengths_A": [5.277, 5.277, 10.446], "face": "(101)", "cells_in_the_ending": 1, "outer_planes_before_relaxing": "Cu, S at 0.6 Å, Cu at 1.2 Å, S at 1.8 Å", "on_the_relaxed_bare_face": "each element's outermost atom lies at a depth of 0.0 Å for S, 0.5 Å for Cu and 1.9 Å for Al", "hse06_gap_eV": 3.14, "r2scan_rvv10_gap_without_spin_orbit_coupling_eV": 2.24, "spin_orbit_coupling_included": true, "bare_ionisation_energy_eV": 6.24, "bare_electron_affinity_eV": 3.11}, "film": {"formula": "MoTe2", "space_group": "P6_3/mmc", "lattice_lengths_A": [3.546, 3.546, 14.239], "face": "(0001)", "cells_in_the_ending": 1, "outer_planes_before_relaxing": "Te, Mo at 1.8 Å", "on_the_relaxed_bare_face": "each element's outermost atom lies at a depth of 0.0 Å for Te and 1.8 Å for Mo", "note": "The lattice lengths are the unstrained crystal's, and the bare levels the strained film's.", "hse06_gap_eV": 1.21, "r2scan_rvv10_gap_without_spin_orbit_coupling_eV": 0.9, "spin_orbit_coupling_included": true, "bare_ionisation_energy_eV": 5.24, "bare_electron_affinity_eV": 4.03}, "fit": "8 cells of MoTe₂(0001) on 3 of CuAlS₂(101), with [1-100] along [11-1], in 92.6 Å² and 192 atoms; the film is strained by +4.6% and +1.7% in the plane and −2.0% along its normal", "values": {"valence_offset_eV": 0.56, "conduction_offset_eV": -1.36, "work_of_separation_J_per_m2": 0.27, "shortest_distance_across_A": 2.64, "interface_dipole_eV": -0.44, "alignment": "straddling (type I), with the lower conduction edge in MoTe₂ and the higher valence edge in MoTe₂"}, "standard_errors": {}, "definitions": {"valence_offset_eV": "The film's valence edge less the substrate's.", "conduction_offset_eV": "The film's conduction edge less the substrate's.", "work_of_separation_J_per_m2": "The energy to part the interface into two relaxed slabs, with the film still strained.", "shortest_distance_across_A": "The shortest distance between an atom of the substrate and one of the film.", "interface_dipole_eV": "How far joining raises the film's levels against the substrate's, from where a common vacuum level puts them."}, "search": ["the learned potential PET-MAD, with D3's dispersion, relaxed 32 placings of 2 pairs of endings, and has a work of separation of 0.31 J/m² for this one", "CuAlS₂ ends, before relaxing and in one cell of its face, in Cu, S at 0.6 Å, Cu at 1.2 Å, S at 1.8 Å", "MoTe₂ ends, before relaxing and in one cell of its face, in Te, Mo at 1.8 Å"], "other_endings": ["in the same DFT with CuAlS₂ ending in S, Al at 0.6 Å, S at 1.1 Å, Al at 1.7 Å, which ranks 0.05 J/m² behind: valence offset +1.28 eV, conduction offset −0.65 eV, dipole +0.01 eV and work of separation 0.22 J/m², with a bare ionisation energy of 6.51 eV for CuAlS₂ and Te–S nearest across (its joined cell's furthest atom, of Al, moved 0.73 Å)"], "bonding": "shortest distance across 2.64 Å (Te–Cu, the film's atom first); contacts within 1.17 times their covalent radii and 0.7 Å of both atoms' shortest: Te–Cu 2.2 per nm² at 2.64–2.69 Å", "structure": {"cell_A": [[-2.639, 5.852, 0.0], [-13.193, -5.852, 0.0], [0.0, 0.0, 60.48]], "symbols": "S Al S Al S Cu S Cu S Al S Al S Cu S Cu S Al S Al S Cu S Cu S Al S Al S Cu S Cu S Al S Al S Cu S Cu S Al S Al S Cu S Cu S Al S Al S Cu S Cu S Al S Al S Cu S Cu S Al S Al S Cu S Cu S Al S Al S Cu S Cu S Al S Al S Cu S Cu S Al S Al S Cu S Cu Te Mo Te Te Mo Te Te Mo Te Te Mo Te Te Mo Te Te Mo Te Te Mo Te Te Mo Te Te Mo Te Te Mo Te Te Mo Te Te Mo Te Te Mo Te Te Mo Te Te Mo Te Te Mo Te Te Mo Te Te Mo Te Te Mo Te Te Mo Te Te Mo Te Te Mo Te Te Mo Te Te Mo Te Te Mo Te Te Mo Te Te Mo Te Te Mo Te Te Mo Te Te Mo Te Te Mo Te Te Mo Te", "substrate_atoms": 96, "positions_from_the_learned_potential_A": [[-9.23, 1.63, 7.83], [-8.33, 3.2, 8.99], [-3.97, 5.18, 8.77], [-5.27, 0.97, 9.47], [-6.5, 2.79, 10.17], [-5.12, 4.57, 10.63], [-9.26, 0.42, 11.29], [-7.96, 2.21, 11.84], [-3.95, 4.0, 12.51], [-5.28, -0.1, 13.06], [-6.56, 1.66, 13.65], [-5.28, 3.42, 14.24], [-3.96, -0.68, 14.8], [-7.92, 1.09, 15.42], [-3.99, 2.85, 16.01], [-5.28, -1.24, 16.59], [-6.6, 0.54, 17.21], [-5.28, 2.28, 17.77], [-6.56, 4.04, 18.36], [-2.64, -0.05, 18.95], [-9.24, 1.7, 19.51], [-7.92, 3.47, 20.13], [-3.98, 5.23, 20.72], [-5.26, 1.13, 21.32], [-6.58, 2.92, 21.9], [-5.25, 4.64, 22.5], [-9.17, 0.58, 23.03], [-7.84, 2.32, 23.69], [-3.93, 4.09, 24.27], [-10.87, 0.35, 24.43], [-6.91, 1.65, 25.56], [-5.32, 3.13, 25.67], [-3.95, 1.63, 7.83], [-3.05, 3.2, 8.99], [-11.89, -0.67, 8.77], [-13.18, -4.88, 9.47], [-14.42, -3.06, 10.17], [-13.04, -1.28, 10.63], [-3.99, 0.42, 11.29], [-2.68, 2.21, 11.84], [-11.86, -1.85, 12.51], [-2.64, 5.75, 13.06], [-1.28, 1.66, 13.65], [-13.19, -2.43, 14.24], [-14.51, -0.68, 14.8], [-2.64, 1.09, 15.42], [-11.91, -3.0, 16.01], [-2.64, 4.61, 16.59], [-1.32, 0.54, 17.21], [-13.19, -3.57, 17.77], [-14.48, -1.81, 18.36], [-13.19, -0.05, 18.95], [-3.96, 1.7, 19.51], [-2.64, 3.47, 20.13], [-11.89, -0.62, 20.71], [-13.21, -4.71, 21.3], [-14.5, -2.91, 21.89], [-13.18, -1.19, 22.49], [-3.86, 0.6, 23.04], [-2.55, 2.35, 23.69], [-11.83, -1.71, 24.24], [-5.53, 0.37, 24.46], [-1.49, 1.74, 25.5], [-12.96, -2.82, 25.78], [-11.87, -4.23, 7.83], [-10.97, -2.65, 8.99], [-6.61, -0.67, 8.77], [-10.54, 0.97, 9.47], [-9.14, -3.06, 10.17], [-7.76, -1.28, 10.63], [-14.54, 0.42, 11.29], [-10.6, -3.64, 11.84], [-6.58, -1.85, 12.51], [-10.55, -0.1, 13.06], [-11.84, 1.66, 13.65], [-7.92, -2.43, 14.24], [-9.24, -0.68, 14.8], [-13.19, 1.09, 15.42], [-9.27, 2.85, 16.01], [-10.55, -1.24, 16.59], [-11.87, 0.54, 17.21], [-10.55, 2.28, 17.77], [-9.2, -1.81, 18.36], [-7.92, -0.05, 18.95], [-11.87, -4.16, 19.51], [-10.55, -2.38, 20.13], [-6.61, -0.61, 20.7], [-10.56, 1.13, 21.3], [-9.22, -2.92, 21.89], [-7.89, -1.2, 22.47], [-14.44, 0.6, 23.02], [-10.51, -3.48, 23.66], [-6.48, -1.7, 24.18], [-0.29, 0.26, 24.42], [-9.56, -4.12, 25.53], [-7.97, -2.75, 25.3], [-1.71, -0.72, 52.65], [-5.55, 3.41, 50.89], [-1.71, -0.72, 49.13], [-5.54, 3.38, 45.76], [-4.34, 5.09, 44.0], [-5.54, 3.37, 42.23], [-1.7, -0.75, 38.8], [-5.55, 3.38, 37.04], [-4.34, 5.1, 35.27], [-5.55, 3.34, 31.9], [-4.31, 5.06, 30.16], [-5.5, 3.35, 28.39], [-11.6, -5.11, 52.65], [-2.25, 4.88, 50.89], [-11.6, -5.11, 49.13], [-2.25, 4.84, 45.76], [-14.23, 0.7, 44.0], [-2.24, 4.84, 42.23], [-11.6, -5.14, 38.8], [-2.25, 4.84, 37.04], [-14.24, 0.71, 35.27], [-2.23, 4.79, 31.9], [-14.23, 0.64, 30.13], [-2.24, 4.79, 28.35], [-1.38, 2.94, 52.65], [-2.58, 1.22, 50.89], [-1.38, 2.94, 49.13], [-2.57, 1.18, 45.76], [-1.37, 2.9, 44.0], [-2.57, 1.18, 42.23], [-1.37, 2.9, 38.8], [-2.58, 1.19, 37.04], [-1.37, 2.9, 35.27], [-2.57, 1.14, 31.91], [-1.38, 2.86, 30.13], [-2.6, 1.12, 28.44], [-8.3, -3.64, 52.65], [-12.15, 0.49, 50.89], [-8.3, -3.65, 49.13], [-12.14, 0.45, 45.76], [-10.93, 2.16, 44.0], [-12.14, 0.45, 42.23], [-8.3, -3.68, 38.8], [-12.14, 0.45, 37.04], [-10.94, 2.17, 35.27], [-12.14, 0.4, 31.91], [-10.94, 2.12, 30.16], [-12.12, 0.36, 28.44], [-11.27, -1.45, 52.65], [-12.48, -3.17, 50.89], [-11.27, -1.45, 49.13], [-12.47, -3.21, 45.76], [-11.26, -1.49, 44.0], [-12.47, -3.21, 42.23], [-11.27, -1.49, 38.8], [-12.47, -3.2, 37.04], [-11.27, -1.49, 35.27], [-12.47, -3.27, 31.89], [-11.24, -1.55, 30.17], [-12.45, -3.23, 28.37], [-5.01, -2.18, 52.65], [-8.85, 1.95, 50.89], [-5.01, -2.19, 49.13], [-8.84, 1.91, 45.76], [-7.63, 3.63, 44.0], [-8.84, 1.91, 42.23], [-5.0, -2.22, 38.8], [-8.85, 1.92, 37.04], [-7.64, 3.63, 35.27], [-8.83, 1.87, 31.9], [-7.64, 3.59, 30.13], [-8.87, 1.87, 28.38], [-7.97, 0.01, 52.65], [-9.18, -1.71, 50.89], [-7.97, 0.01, 49.13], [-9.17, -1.74, 45.76], [-7.96, -0.03, 44.0], [-9.17, -1.75, 42.23], [-7.97, -0.02, 38.8], [-9.17, -1.74, 37.04], [-7.97, -0.03, 35.27], [-9.15, -1.78, 31.92], [-7.96, -0.07, 30.14], [-9.15, -1.79, 28.38], [-4.68, 1.48, 52.65], [-5.88, -0.24, 50.89], [-4.68, 1.47, 49.13], [-5.87, -0.28, 45.76], [-4.67, 1.43, 44.0], [-5.87, -0.28, 42.23], [-4.67, 1.44, 38.8], [-5.88, -0.28, 37.04], [-4.67, 1.44, 35.27], [-5.88, -0.34, 31.9], [-4.68, 1.38, 30.16], [-5.87, -0.33, 28.37]], "relaxed_positions_A": [[-9.23, 1.63, 7.83], [-8.33, 3.2, 8.99], [-3.97, 5.18, 8.77], [-5.27, 0.97, 9.47], [-6.5, 2.79, 10.17], [-5.12, 4.57, 10.63], [-9.26, 0.42, 11.29], [-7.96, 2.21, 11.84], [-3.95, 4.0, 12.51], [-5.28, -0.1, 13.06], [-6.56, 1.66, 13.65], [-5.28, 3.42, 14.24], [-3.96, -0.68, 14.8], [-7.92, 1.09, 15.42], [-3.99, 2.85, 16.01], [-5.28, -1.24, 16.59], [-6.6, 0.54, 17.21], [-5.28, 2.28, 17.77], [-6.56, 4.04, 18.36], [-2.64, -0.05, 18.95], [-9.24, 1.7, 19.51], [-7.92, 3.47, 20.13], [-3.99, 5.23, 20.72], [-5.27, 1.14, 21.32], [-6.58, 2.93, 21.91], [-5.25, 4.64, 22.5], [-9.16, 0.59, 23.03], [-7.83, 2.31, 23.7], [-3.94, 4.08, 24.29], [-10.85, 0.34, 24.44], [-6.89, 1.64, 25.57], [-5.32, 3.14, 25.74], [-3.95, 1.63, 7.83], [-3.05, 3.2, 8.99], [-11.89, -0.67, 8.77], [-13.18, -4.88, 9.47], [-14.42, -3.06, 10.17], [-13.04, -1.28, 10.63], [-3.99, 0.42, 11.29], [-2.68, 2.21, 11.84], [-11.86, -1.85, 12.51], [-2.64, 5.75, 13.06], [-1.28, 1.66, 13.65], [-13.19, -2.43, 14.24], [-14.51, -0.68, 14.8], [-2.64, 1.09, 15.42], [-11.91, -3.0, 16.01], [-2.64, 4.61, 16.59], [-1.32, 0.54, 17.21], [-13.19, -3.57, 17.77], [-14.48, -1.81, 18.36], [-13.19, -0.05, 18.95], [-3.96, 1.7, 19.51], [-2.64, 3.47, 20.13], [-11.9, -0.62, 20.72], [-13.21, -4.7, 21.3], [-14.51, -2.9, 21.91], [-13.18, -1.19, 22.5], [-3.85, 0.6, 23.04], [-2.55, 2.35, 23.71], [-11.84, -1.72, 24.26], [-5.51, 0.36, 24.44], [-1.48, 1.72, 25.51], [-12.94, -2.85, 25.83], [-11.87, -4.23, 7.83], [-10.97, -2.65, 8.99], [-6.61, -0.67, 8.77], [-10.54, 0.97, 9.47], [-9.14, -3.06, 10.17], [-7.76, -1.28, 10.63], [-14.54, 0.42, 11.29], [-10.6, -3.64, 11.84], [-6.58, -1.85, 12.51], [-10.55, -0.1, 13.06], [-11.84, 1.66, 13.65], [-7.92, -2.43, 14.24], [-9.24, -0.68, 14.8], [-13.19, 1.09, 15.42], [-9.27, 2.85, 16.01], [-10.55, -1.24, 16.59], [-11.87, 0.54, 17.21], [-10.55, 2.28, 17.77], [-9.2, -1.81, 18.36], [-7.92, -0.05, 18.95], [-11.87, -4.16, 19.51], [-10.55, -2.38, 20.13], [-6.62, -0.61, 20.71], [-10.56, 1.14, 21.31], [-9.23, -2.92, 21.9], [-7.9, -1.2, 22.48], [-14.44, 0.61, 23.02], [-10.51, -3.48, 23.67], [-6.48, -1.71, 24.2], [-0.26, 0.25, 24.42], [-9.57, -4.15, 25.55], [-7.96, -2.79, 25.3], [-1.71, -0.75, 52.69], [-5.55, 3.38, 50.93], [-1.71, -0.75, 49.18], [-5.54, 3.34, 45.8], [-4.33, 5.06, 44.04], [-5.54, 3.34, 42.28], [-1.7, -0.79, 38.84], [-5.54, 3.35, 37.08], [-4.34, 5.06, 35.32], [-5.55, 3.33, 31.91], [-4.3, 5.04, 30.18], [-5.5, 3.35, 28.41], [-11.6, -5.14, 52.69], [-2.25, 4.84, 50.93], [-11.6, -5.14, 49.18], [-2.24, 4.81, 45.8], [-14.23, 0.67, 44.04], [-2.24, 4.8, 42.28], [-11.59, -5.18, 38.84], [-2.25, 4.81, 37.08], [-14.23, 0.67, 35.32], [-2.23, 4.78, 31.93], [-14.24, 0.63, 30.15], [-2.24, 4.78, 28.37], [-1.38, 2.91, 52.69], [-2.58, 1.19, 50.93], [-1.38, 2.9, 49.18], [-2.57, 1.15, 45.8], [-1.37, 2.86, 44.04], [-2.57, 1.15, 42.28], [-1.37, 2.87, 38.84], [-2.58, 1.15, 37.08], [-1.37, 2.87, 35.32], [-2.58, 1.14, 31.92], [-1.38, 2.86, 30.15], [-2.61, 1.1, 28.46], [-8.3, -3.68, 52.69], [-12.15, 0.45, 50.93], [-8.3, -3.68, 49.18], [-12.14, 0.42, 45.8], [-10.93, 2.13, 44.04], [-12.14, 0.42, 42.28], [-8.3, -3.71, 38.84], [-12.14, 0.42, 37.08], [-10.94, 2.14, 35.32], [-12.15, 0.39, 31.93], [-10.94, 2.12, 30.18], [-12.12, 0.34, 28.47], [-11.27, -1.48, 52.69], [-12.48, -3.2, 50.93], [-11.27, -1.49, 49.18], [-12.47, -3.24, 45.8], [-11.26, -1.53, 44.04], [-12.47, -3.24, 42.28], [-11.26, -1.52, 38.84], [-12.47, -3.24, 37.08], [-11.27, -1.52, 35.32], [-12.48, -3.28, 31.91], [-11.23, -1.56, 30.2], [-12.46, -3.23, 28.4], [-5.0, -2.21, 52.69], [-8.85, 1.92, 50.93], [-5.0, -2.22, 49.18], [-8.84, 1.88, 45.8], [-7.63, 3.59, 44.04], [-8.84, 1.88, 42.28], [-5.0, -2.25, 38.84], [-8.84, 1.88, 37.08], [-7.64, 3.6, 35.32], [-8.84, 1.87, 31.91], [-7.63, 3.58, 30.14], [-8.89, 1.87, 28.4], [-7.97, -0.02, 52.69], [-9.18, -1.74, 50.93], [-7.97, -0.02, 49.18], [-9.17, -1.78, 45.8], [-7.96, -0.06, 44.04], [-9.17, -1.78, 42.28], [-7.97, -0.06, 38.84], [-9.17, -1.77, 37.08], [-7.97, -0.06, 35.32], [-9.15, -1.79, 31.94], [-7.97, -0.08, 30.16], [-9.16, -1.79, 28.4], [-4.67, 1.44, 52.69], [-5.88, -0.28, 50.93], [-4.67, 1.44, 49.18], [-5.87, -0.31, 45.8], [-4.66, 1.4, 44.04], [-5.87, -0.32, 42.28], [-4.67, 1.41, 38.84], [-5.87, -0.31, 37.08], [-4.67, 1.41, 35.32], [-5.88, -0.35, 31.92], [-4.69, 1.37, 30.18], [-5.88, -0.34, 28.4]], "largest_force_eV_per_A": 0.017}, "run_times": ["structure search with the learned potential PET-MAD and D3 (192 atoms): 370 s on 16 vCPUs (AMD EPYC).", "r²SCAN+rVV10 potentials and edges of a bulk crystal in our DFT code, 2 runs (6 to 8 atoms): 4 to 6 s each on 16 vCPUs (AMD EPYC).", "HSE06 band edges of a bulk crystal in our DFT code, 2 runs (6 to 8 atoms): 15 to 31 s each on 16 vCPUs (AMD EPYC, Intel Xeon).", "r²SCAN+rVV10 relaxation of a slab in our DFT code, 5 runs (96 to 192 atoms): 152 to 2,015 s each on 16 vCPUs (AMD EPYC, Intel Xeon).", "r²SCAN+rVV10 single point of a slab in our DFT code, 5 runs (96 to 192 atoms): 70 to 679 s each on 16 vCPUs (AMD EPYC, Intel Xeon)."]}